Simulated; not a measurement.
{"series": "Ti clusters on bare TaC(100)", "what_changes": "the number of atoms", "about": "These values are gathered from the members' own records, and the series may have further members that aren't given here. A pair of members is compared in the methods that have both. The methods disagree on it if two put it in opposite orders, each by more than any stated margin, and it's otherwise too close to tell if one is within that margin. Signs are counted likewise. A percentage is null where the mean size is within the margin. Agreement between methods doesn't show that they're right.", "quantities": [{"quantity": "binding of the last atom, against a lone adatom, in eV", "methods_and_checks": ["Slab DFT in our DFT code, on the lowest flat and heaped clusters that a search with learned potentials and DFT found. Each semilocal method relaxed those, and any hybrid's or VASP's values are single points. A positive binding is a gain. One that breaks or much stretches a bond of the slab counts as reacted, and is used only where no other was found, or where most clusters react. A cluster is heaped if an atom sits on top of others, or stands over 1.2 Å above one and clearly further from the slab, so an upright one counts. Any other is called flat, and can be tilted, puckered or even three-dimensional. Either may be a saddle. This method missed our own marks against measurements. In r²SCAN+rVV10, dimers' binding on metals had a median error of 47% (0.09 eV; always guessing the measured median gives 34%), too strong in 6 of 14, with the right sign in 10 of 11 changes over 0.1 eV. Lone atoms' binding, nearly all on metals, had a median error of 26% (0.53 eV; always guessing the measured median gives 15%), too strong in 21 of 26, with the right sign in 48 of 62 changes over 0.1 eV. Whether the flat cluster of six is the lower gave the observed wetting in 50 of 59 pairs, and wrongly said 'wets' in 9 and 'does not wet' in 0, while guessing that metals alone are wetted gets 50. No nitride, silica or passivated face was among these. The search can miss a form's lowest cluster, and the slab, its mesh or a sheet's cell can be too small. A search of twice the effort from another seed, on 25 random pairs whose surface mostly stays intact, ended over 0.1 eV lower for 8 of 129 structures and as much higher for 1 (by at most 1.2 eV, or 11% of that one's binding against free atoms). It found 6 forms that the first hadn't, and missed 3. With a denser mesh (and a metal one layer thicker) or a wider sheet, the binding per atom of 12 clusters of four against free atoms moved by at most 0.09 eV (2%). Heaped less flat moved by at most 0.11 eV (10% of its mean size), but for one case whose new search missed the lowest heap, by 2.0 eV."], "members": [{"member": "2 atoms", "r²SCAN+rVV10": 0.87, "RPBE": 1.01, "PBEsol": 1.12}, {"member": "3 atoms", "r²SCAN+rVV10": 0.92, "RPBE": 0.89, "PBEsol": 1.0}, {"member": "4 atoms", "r²SCAN+rVV10": 1.82, "RPBE": 1.79, "PBEsol": 1.99}, {"member": "5 atoms", "r²SCAN+rVV10": 0.82, "RPBE": 0.83, "PBEsol": 0.85}, {"member": "6 atoms", "r²SCAN+rVV10": 1.56, "RPBE": 1.38, "PBEsol": 1.55}], "agreement": {"margin": 0.05, "all methods": {"on_each_member's_sign": {"agree": 5, "disagree": 0}, "on_each_pair's_order": {"agree": 8, "disagree": 0, "too_close_to_tell": 2}}, "RPBE against r²SCAN+rVV10": {"on_each_member's_sign": {"agree": 5, "disagree": 0}, "on_each_pair's_order": {"agree": 8, "disagree": 0, "too_close_to_tell": 2}, "mean_difference": -0.018, "mean_absolute_difference_as_percent_of_the_mean_size": 6.5, "mean_absolute_difference_in_changes_between_members_as_percent_of_their_mean_size": 25.3}, "PBEsol against r²SCAN+rVV10": {"on_each_member's_sign": {"agree": 5, "disagree": 0}, "on_each_pair's_order": {"agree": 8, "disagree": 0, "too_close_to_tell": 2}, "mean_difference": 0.104, "mean_absolute_difference_as_percent_of_the_mean_size": 9.0, "mean_absolute_difference_in_changes_between_members_as_percent_of_their_mean_size": 24.5}}}, {"quantity": "energy per atom over the bulk metal, in eV", "methods_and_checks": ["Slab DFT in our DFT code, on the lowest flat and heaped clusters that a search with learned potentials and DFT found. Each semilocal method relaxed those, and any hybrid's or VASP's values are single points. A positive binding is a gain. One that breaks or much stretches a bond of the slab counts as reacted, and is used only where no other was found, or where most clusters react. A cluster is heaped if an atom sits on top of others, or stands over 1.2 Å above one and clearly further from the slab, so an upright one counts. Any other is called flat, and can be tilted, puckered or even three-dimensional. Either may be a saddle. This method missed our own marks against measurements. In r²SCAN+rVV10, dimers' binding on metals had a median error of 47% (0.09 eV; always guessing the measured median gives 34%), too strong in 6 of 14, with the right sign in 10 of 11 changes over 0.1 eV. Lone atoms' binding, nearly all on metals, had a median error of 26% (0.53 eV; always guessing the measured median gives 15%), too strong in 21 of 26, with the right sign in 48 of 62 changes over 0.1 eV. Whether the flat cluster of six is the lower gave the observed wetting in 50 of 59 pairs, and wrongly said 'wets' in 9 and 'does not wet' in 0, while guessing that metals alone are wetted gets 50. No nitride, silica or passivated face was among these. The search can miss a form's lowest cluster, and the slab, its mesh or a sheet's cell can be too small. A search of twice the effort from another seed, on 25 random pairs whose surface mostly stays intact, ended over 0.1 eV lower for 8 of 129 structures and as much higher for 1 (by at most 1.2 eV, or 11% of that one's binding against free atoms). It found 6 forms that the first hadn't, and missed 3. With a denser mesh (and a metal one layer thicker) or a wider sheet, the binding per atom of 12 clusters of four against free atoms moved by at most 0.09 eV (2%). Heaped less flat moved by at most 0.11 eV (10% of its mean size), but for one case whose new search missed the lowest heap, by 2.0 eV."], "members": [{"member": "2 atoms", "r²SCAN+rVV10": 0.87, "RPBE": 0.96, "PBEsol": 0.94}, {"member": "3 atoms", "r²SCAN+rVV10": 0.71, "RPBE": 0.83, "PBEsol": 0.79}, {"member": "4 atoms", "r²SCAN+rVV10": 0.41, "RPBE": 0.54, "PBEsol": 0.47}, {"member": "5 atoms", "r²SCAN+rVV10": 0.42, "RPBE": 0.56, "PBEsol": 0.5}, {"member": "6 atoms", "r²SCAN+rVV10": 0.31, "RPBE": 0.48, "PBEsol": 0.41}], "agreement": {"margin": 0.04, "all methods": {"on_each_member's_sign": {"agree": 5, "disagree": 0}, "on_each_pair's_order": {"agree": 9, "disagree": 0, "too_close_to_tell": 1}}, "RPBE against r²SCAN+rVV10": {"on_each_member's_sign": {"agree": 5, "disagree": 0}, "on_each_pair's_order": {"agree": 9, "disagree": 0, "too_close_to_tell": 1}, "mean_difference": 0.13, "mean_absolute_difference_as_percent_of_the_mean_size": 23.9, "mean_absolute_difference_in_changes_between_members_as_percent_of_their_mean_size": 12.7}, "PBEsol against r²SCAN+rVV10": {"on_each_member's_sign": {"agree": 5, "disagree": 0}, "on_each_pair's_order": {"agree": 9, "disagree": 0, "too_close_to_tell": 1}, "mean_difference": 0.078, "mean_absolute_difference_as_percent_of_the_mean_size": 14.3, "mean_absolute_difference_in_changes_between_members_as_percent_of_their_mean_size": 6.3}}}, {"quantity": "heaped less flat, for the whole cluster (positive if flat is lower), in eV", "methods_and_checks": ["Slab DFT in our DFT code, on the lowest flat and heaped clusters that a search with learned potentials and DFT found. Each semilocal method relaxed those, and any hybrid's or VASP's values are single points. A positive binding is a gain. One that breaks or much stretches a bond of the slab counts as reacted, and is used only where no other was found, or where most clusters react. A cluster is heaped if an atom sits on top of others, or stands over 1.2 Å above one and clearly further from the slab, so an upright one counts. Any other is called flat, and can be tilted, puckered or even three-dimensional. Either may be a saddle. This method missed our own marks against measurements. In r²SCAN+rVV10, dimers' binding on metals had a median error of 47% (0.09 eV; always guessing the measured median gives 34%), too strong in 6 of 14, with the right sign in 10 of 11 changes over 0.1 eV. Lone atoms' binding, nearly all on metals, had a median error of 26% (0.53 eV; always guessing the measured median gives 15%), too strong in 21 of 26, with the right sign in 48 of 62 changes over 0.1 eV. Whether the flat cluster of six is the lower gave the observed wetting in 50 of 59 pairs, and wrongly said 'wets' in 9 and 'does not wet' in 0, while guessing that metals alone are wetted gets 50. No nitride, silica or passivated face was among these. The search can miss a form's lowest cluster, and the slab, its mesh or a sheet's cell can be too small. A search of twice the effort from another seed, on 25 random pairs whose surface mostly stays intact, ended over 0.1 eV lower for 8 of 129 structures and as much higher for 1 (by at most 1.2 eV, or 11% of that one's binding against free atoms). It found 6 forms that the first hadn't, and missed 3. With a denser mesh (and a metal one layer thicker) or a wider sheet, the binding per atom of 12 clusters of four against free atoms moved by at most 0.09 eV (2%). Heaped less flat moved by at most 0.11 eV (10% of its mean size), but for one case whose new search missed the lowest heap, by 2.0 eV."], "members": [{"member": "4 atoms", "r²SCAN+rVV10": 2.73, "RPBE": 2.25, "PBEsol": 2.77}, {"member": "5 atoms", "r²SCAN+rVV10": 0.49, "RPBE": 0.13, "PBEsol": 0.03}, {"member": "6 atoms", "r²SCAN+rVV10": 1.19, "RPBE": 0.68, "PBEsol": 0.73}], "agreement": {"margin": 0.05, "all methods": {"on_each_member's_sign": {"agree": 2, "disagree": 0, "too_close_to_tell": 1}, "on_each_pair's_order": {"agree": 3, "disagree": 0}}, "RPBE against r²SCAN+rVV10": {"on_each_member's_sign": {"agree": 3, "disagree": 0}, "on_each_pair's_order": {"agree": 3, "disagree": 0}, "mean_difference": -0.45, "mean_absolute_difference_as_percent_of_the_mean_size": 30.6, "mean_absolute_difference_in_changes_between_members_as_percent_of_their_mean_size": 6.7}, "PBEsol against r²SCAN+rVV10": {"on_each_member's_sign": {"agree": 2, "disagree": 0, "too_close_to_tell": 1}, "on_each_pair's_order": {"agree": 3, "disagree": 0}, "mean_difference": -0.293, "mean_absolute_difference_as_percent_of_the_mean_size": 21.8, "mean_absolute_difference_in_changes_between_members_as_percent_of_their_mean_size": 22.3}}}]}